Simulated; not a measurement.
{"material": "Fd-3m YNi₂(110) on P4₂/mnm PbO₂(100)", "family": "metals on semiconductors and insulators", "design": {"substrate": "PbO2", "film": "YNi2", "fit": 1}, "method": "Our DFT code. r²SCAN+rVV10 with PAW at 480 eV and a dipole correction, on two stoichiometric slabs that meet at one interface, in vacuum. A metal's slab is about 12 Å thick, and another's about 18 to 22 Å, or less in the densest crystals. The learned potential PET-MAD, with D3, thins the strained film, relaxes each slab's far face, and searches the placings of a few stored endings. It moves a magnetic metal, and some other magnets, only as a whole, and those thin as a usual metal does. For up to three pairs of endings, DFT then relaxes up to 6 Å on each side of the interface, with the rest of the film rigid, and the same atoms of each slab alone. The values are those of the pair with the highest work of separation less the cost of its two cuts, which is the potential's less what the bare slabs gain in DFT. Band edges are the unstrained bulk crystals' in HSE06, plus spin–orbit shifts from r²SCAN in VASP where an element is as heavy as Cu (in a magnet, only with Se, Br, Te or I). They are lined up by the atoms' potentials in each slab's middle, and followed to the interface along any field there. Where a metal's carriers enter r²SCAN's own bands, they are read just behind the relaxed atoms. The crystals were relaxed once beforehand in VASP's r²SCAN+rVV10, and PET-MAD ranked their faces.", "check_against_measurements": {"summary": "The barriers were compared with published measurements on 249 pairs, whatever face was measured and with a pair's two barriers related by its measured gap, and were 0.45 eV off for electrons and 0.53 for holes (root mean square), with the largest misses on wide gaps. Their differences between two substrates under one metal beat predicting none, though for electrons only narrowly without the gaps of over 5 eV, but those between two metals on one substrate didn't: they were 0.44 eV off against 0.38, though 70% of those measured at 0.2 eV or more had the right sign. The works were compared with those of 62 pairs, mostly from liquid drops on ceramics or glass and then raised by 28% (the median by which the solid metals' calculated surface energies exceed their liquids' measured surface tensions), and were 0.76 J/m² too high on average, most of all on nitrides, SiC and diamond, and their differences were worse than predicting none (1.04 against 0.54 J/m²). The dipole is unchecked. Where two metals' barriers were calculated to differ by 0.65 eV or more, the measured difference was typically a third of that, so a ranking of metals is the calculation's, and may not hold in real contacts. The 25 electron barriers that were calculated at 0.6 eV or less, with 1.5 eV or more for holes, were 0.5 eV too low on average. About a fifth of the library was added after this comparison: most of its magnets, ordered alloys and semimetals, every crystal of over 24 atoms, and those with Pr, Nd or a noble gas. Eleven electron barriers with those metals, seven of them Cr's, were then 0.77 eV off, or 0.43 without Cr on BN, which was 2.2 eV too low. Three more were stopped unfinished.", "properties": {"electron barrier": {"bar": "missed, with an error in a change of substrate of 0.63 eV, against a bar of 0.40 and 1.31 for predicting no change", "least_change_taken_as_resolved": "0.65 eV"}, "hole barrier": {"bar": "missed, with an error in a change of substrate of 0.80 eV, against a bar of 0.40 and 1.71 for predicting no change", "least_change_taken_as_resolved": "0.8 eV"}}, "failed": {"a barrier's change between two metals on one substrate": "an error of 0.44 eV, against a bar of 0.40 and 0.38 for predicting no change", "work of separation": "an error in a change of 1.04 J/m², against a bar of 0.45 and 0.54 for predicting no change"}}, "known_limit": "Against measurements of liquid metals on crystals with a gap, this method's works of separation did worse than predicting no change. They are those of ideal, clean faces, and can be many times the measured ones, above all on diamond, SiC and nitrides.", "no_result": "PbO₂ has no gap in HSE06 with spin–orbit coupling.", "run_times": ["r²SCAN+rVV10 potentials and edges of a bulk crystal in our DFT code (6 atoms): 19 s on 16 vCPUs (Intel Xeon).", "HSE06 band edges of a bulk crystal in our DFT code (6 atoms): 9 s on 16 vCPUs (AMD EPYC).", "structure search with the learned potential PET-MAD and D3 (84 atoms): 222 s on 16 vCPUs (AMD EPYC)."]}